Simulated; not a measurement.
{"formula": "GaAlP2", "space_group": "R3m", "property": "pair of antisites", "of": {"defect": "Al and Ga on each other's sites", "charge": 0}, "method": {"name": "r²SCAN supercell, relaxed in a fixed cell", "program": "dft", "known_error": "It wasn't checked against measurement; in seven tests a larger cell changed it by up to 0.34 eV, and may change it by more where the two atoms aren't neighbours or leave their sites."}, "notes": ["Two nearby atoms of unlike elements, from among Al and Ga, were exchanged in a supercell of 64 atoms that repeats every 10.9 Å, and all atoms were relaxed in the fixed cell.", "Only the neutral defect was calculated, though in a crystal with a gap a charged one may cost less.", "The remaining notes are on the crystal's structure and ground state.", "The gap in r²SCAN is typically 20 to 30% too narrow, by our tests."], "values": {"energy_to_exchange_two_nearby_atoms_eV": 0.0}, "structure": {"cell": {"a": 3.866, "c": 18.936}, "sites": [["Ga", "3a", 0, 0, 0], ["Al", "3a", 0, 0, 0.4997], ["P", "3a", 0, 0, 0.125], ["P", "3a", 0, 0, 0.6249]], "relaxed_in": "r²SCAN", "starting_structure": "a guess, made by putting other elements into another crystal's structure, and relaxing or resizing it with learned potentials"}, "ground_state": {"method": "r²SCAN", "program": "dft", "energy_above_hull_meV_per_atom": 3, "magnetic_order": "none"}, "notes_on_the_results": {"notes": ["The pair is Al–Ga (3.86 Å), whose exchange takes 0.00 eV.", "The mean distance to the atoms that were nearest to each site goes from 2.37 to 2.36 Å with Ga on Al's site (4 P) and from 2.37 to 2.37 Å with Al on Ga's site (4 P).", "The crystal's gap in r²SCAN is 1.88 eV, and the swap leaves no level deep in it, and no free electrons or holes.", "A learned potential (PET-OMat) gave DFT its first guess, and found no other low minimum by pushing the atoms around this pair, leaving aside any in which it goes back."]}, "run_times": {"this_property": ["The learned potential PET-OMat, relaxations of a supercell with an antisite pair (64 atoms, 1 defect position): 22 s on 16 vCPUs (AMD EPYC).", "r²SCAN relaxation in a fixed cell, 2 runs (64 atoms, 4 k-points, 3 steps): 12 to 15 s each on 16 vCPUs (AMD EPYC).", "r²SCAN single point, 3 runs (64 atoms): from 22 s (4 k-points, spin-polarised) to 45 s (3×3×3 k-mesh) on 16 vCPUs (AMD EPYC), summing to 92 s.", "r²SCAN single point, 2 runs (4 atoms): 5 s (64 k-points) and 6 s (432 k-points) on 4 vCPUs (AMD EPYC).", "Together these used 38 vCPU-minutes.", "Its runs, timed or not, include those on the perfect crystal."]}}